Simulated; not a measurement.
{"series": "Pairs of La on a site of Hf with a defect on a site of O in zircon-type HfSiO4, at the charge -1", "what_changes": "the partner", "about": "These values are gathered from the members' own records, and the series may have further members that aren't given here. A pair of members is compared in the methods that have both. The methods disagree on it if two put it in opposite orders, each by more than any stated margin, and it's otherwise too close to tell if one is within that margin. Signs are counted likewise. A percentage is null where the mean size is within the margin. Agreement between methods doesn't show that they're right.", "quantities": [{"quantity": "the relaxation volume with the Fermi level tied to the valence band's edge, in Å³", "methods_and_checks": ["Plane-wave PAW DFT, from supercells' stresses, with each method on its own lattice. Against measurements, and as a share of their mean size, HSE06 missed the volumes of 12 dopants in Si, Ge, GaAs and diamond by 20% on average, the pressure shifts of 16 levels in Si, Ge, GaAs and InP by 19%, and the traceless dipoles of 6 defects in Si and diamond by 26%, with every clear sign right. Most of those levels' shifts are largely the band's own. No other host was checked, and so no oxide or nitride."], "members": [{"member": "N on a site of O", "note": "In the search this pair lay above its separated parts at every Fermi level, so it isn't bound, and would last only while they can't move.", "HSE06": 20.2, "DD-r²SCAN": 20.1, "r²SCAN": 20.1}, {"member": "a vacancy of O", "HSE06": 12.4, "DD-r²SCAN": 12.4, "r²SCAN": 12.5}], "agreement": {"margin": 0.7, "all methods": {"on_each_member's_sign": {"agree": 2, "disagree": 0}, "on_each_pair's_order": {"agree": 1, "disagree": 0}}, "DD-r²SCAN against HSE06": {"on_each_member's_sign": {"agree": 2, "disagree": 0}, "on_each_pair's_order": {"agree": 1, "disagree": 0}, "mean_difference": -0.05, "mean_absolute_difference_as_percent_of_the_mean_size": 0.3, "mean_absolute_difference_in_changes_between_members_as_percent_of_their_mean_size": 1.3}, "r²SCAN against HSE06": {"on_each_member's_sign": {"agree": 2, "disagree": 0}, "on_each_pair's_order": {"agree": 1, "disagree": 0}, "mean_difference": 0.0, "mean_absolute_difference_as_percent_of_the_mean_size": 0.6, "mean_absolute_difference_in_changes_between_members_as_percent_of_their_mean_size": 2.6}}}]}